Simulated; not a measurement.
{"formula": "Y5Cu2Au3Al15", "space_group": "I4mm", "property": "orbital make-up of the electronic states", "method": {"name": "r²SCAN, with Löwdin's projections of the states", "program": "our DFT code", "known_error": "In our tests on 61 crystals, our DFT code and VASP agreed within 0.05 eV on a centre and 1 point on a share nine times in ten, but another choice of orbitals often changes a share by 10 to 60% of itself, and typically moves a centre by 0.1 eV, or by 0.3 for an early metal's d and 0.7 for a metal's p."}, "notes": ["Our DFT code projects the states on free atoms' orbitals, made orthogonal by Löwdin's method, and our own script averages over energy, so counts and shares are approximate.", "A shell's centre is the mean energy of the middle 80% of its filled states, over all its element's atoms, and its marks are the means around their 10% and 90% points. Its count includes its share of the bonds, so a formally empty shell has one too.", "Energies are from the Fermi level, and states are counted down to −12 eV, or −17 for Y 4d and Al 3p. A shell may have gaps between its marks, so its centre is a mean and needn't be a level. Weight in a distant band can pull a mark far out, and the centre too.", "Densities of states are of both spins, and are converged to about 5%, except beside narrow peaks and in dips. Those at the Fermi level are averaged over about 0.1 eV, so beside a steep edge they take in its tail.", "The rest of the states lies in shells that aren't named, such as most elements' outer s, or in no orbital, as between the atoms. Most metals' empty p shells aren't projected on, so their neighbours' counts and shares take in part of that weight.", "The d shell of Y is wide enough to take in part of the neighbours' states, so its weight in the filled states and at the Fermi level can be too high.", "These states are calculated without spin–orbit coupling, which would split Au 5d."], "values": {"filled_shells": {"Y 4d": {"electrons_per_atom": 2.2, "centre_eV": -2.25, "lower_mark_eV": -6.3, "upper_mark_eV": -0.4}, "Cu 3d": {"electrons_per_atom": 9.7, "centre_eV": -3.94, "lower_mark_eV": -4.5, "upper_mark_eV": -3.1}, "Au 5d": {"electrons_per_atom": 9.5, "centre_eV": -6.01, "lower_mark_eV": -6.8, "upper_mark_eV": -4.7}, "Al 3p": {"electrons_per_atom": 2.3, "centre_eV": -3.42, "lower_mark_eV": -7.5, "upper_mark_eV": -0.8}}, "states_at_the_fermi_level_per_eV_per_atom": 0.23, "mean_states_per_eV_per_atom_in_ranges_from_the_fermi_level": {"−1.5 to 0 eV": 0.4, "−0.3 to 0 eV": 0.28, "0 to 0.3 eV": 0.2, "0 to 1.5 eV": 0.33}, "shares_at_the_fermi_level_percent": {"Al 3p": 45, "Y 4d": 37, "Au 5d": 2, "Cu 3d": 2, "the rest": 14}, "states_at_the_fermi_level_per_eV_per_atom_of_its_element": {"Y 4d": 0.44, "Cu 3d": 0.049, "Au 5d": 0.046, "Al 3p": 0.17}}, "structure": {"cell": {"a": 4.159, "c": 54.619}, "sites": [["Y", "2a", 0, 0, 0], ["Y", "2a", 0, 0, 0.1931], ["Y", "2a", 0, 0, 0.3971], ["Y", "2a", 0, 0, 0.597], ["Y", "2a", 0, 0, 0.7948], ["Cu", "2a", 0, 0, 0.0717], ["Cu", "2a", 0, 0, 0.6685], ["Au", "2a", 0, 0, 0.269], ["Au", "2a", 0, 0, 0.4733], ["Au", "2a", 0, 0, 0.8712], ["Al", "2a", 0, 0, 0.1144], ["Al", "2a", 0, 0, 0.3139], ["Al", "2a", 0, 0, 0.5181], ["Al", "2a", 0, 0, 0.7113], ["Al", "2a", 0, 0, 0.9161], ["Al", "4b", 0, 0.5, 0.0487], ["Al", "4b", 0, 0.5, 0.1454], ["Al", "4b", 0, 0.5, 0.242], ["Al", "4b", 0, 0.5, 0.3442], ["Al", "4b", 0, 0.5, 0.4465]], "relaxed_in": "r²SCAN", "starting_structure": "a guess, made by putting other elements into another crystal's structure, and relaxing or resizing it with learned potentials"}, "ground_state": {"method": "r²SCAN", "program": "our DFT code", "energy_above_hull_meV_per_atom": 1, "magnetic_order": "none"}, "notes_on_the_results": {"notes": ["Within 1.5 eV of the Fermi level the density of states, per eV and atom and averaged over about 0.1 eV, is highest (0.57) at the lower end of that range. Within 1.5 eV of the Fermi level it is lowest (0.17) at +0.30 eV."]}, "run_times": {"this_property": ["Our DFT code, r²SCAN single point with density of states (25 atoms, 9×9×9 k-mesh, 16×16×16 k-mesh for the density of states): 5.2 min on 16 vCPUs (AMD EPYC)."]}}